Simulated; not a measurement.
{"material": "Cmcm InPO₄(011) on Fm-3m ZrO₂(110)", "family": "junctions of semiconductors and insulators", "design": {"substrate": "ZrO2 Fm-3m", "film": "InPO4", "fit": 1}, "method": "One abrupt interface between two stoichiometric slabs in vacuum, at 0 K, with the film strained to the substrate. Indices are on the axes of each space group's standard setting. Each crystal was relaxed beforehand in r²SCAN+rVV10 in VASP. The learned potential PET-MAD ranked its faces and endings, and with D3 chose the arrangement, and but for magnetic metals and some other magnets set the film's thinning and inner displacements and each slab's far face, which DFT holds as they are. r²SCAN+rVV10 in our DFT code (PAW, 480 eV, dipole correction) relaxed up to 6 Å on each side of the interface, and the same atoms of each slab alone, for up to three pairs of endings. The values are those of the pair with the highest work of separation less the cost of its two cuts, which is the potential's less what the bare slabs gain in DFT. Band edges are those of the unstrained bulk crystals in HSE06, plus any spin–orbit shift from r²SCAN in VASP, lined up by the atoms' potentials in each slab's middle, and followed to the interface along any field there.", "check_against_measurements": {"summary": "The valence offsets were compared with published measurements on 103 pairs, whatever face was measured, and the conduction offsets on 40, many of them derived from measured gaps. They were 0.91 and 0.93 eV off (root mean square). Half of the valence offsets were within 0.38 eV, but 19 missed by over 1 eV, and the worst by 3.9 eV. Sorted afterwards, those with a face that is said to be made neutral by a partly filled plane, or with a warning of a field, did no better than predicting no change, and those with a gap of over 6 eV were about 1.2 eV off. The work and the dipole are unchecked. About a fifth of the library was added after this comparison: most of its magnets, ordered alloys and semimetals, every crystal of over 24 atoms, and those with Pr, Nd or a noble gas.", "properties": {"valence offset": {"bar": "missed, with a mean error in a change of 0.92 eV, against a bar of 0.35 and 1.76 for predicting no change", "least_change_taken_as_resolved": "0.95 eV"}, "conduction offset": {"bar": "missed, with a mean error in a change of 0.70 eV, against a bar of 0.35 and 1.42 for predicting no change", "least_change_taken_as_resolved": "0.95 eV"}}}, "known_limit": "Our DFT code often warns that a k-mesh, which is shifted off Γ, lacks the crystal's symmetry. For 107 bulk crystals with that warning, the HSE06 gaps were within 0.1 eV of VASP's. Its effect on the slabs is untested.", "warnings": ["Nothing tests how far the two crystals would react in time, or whether this interface could be grown. Other faces, endings or oxygen contents can give very different values."], "caution": "Some of these results are doubtful; see the notes after them.", "substrate": {"formula": "ZrO2", "space_group": "Fm-3m", "lattice_lengths_A": [5.081, 5.081, 5.081], "face": "(110)", "cells_in_the_ending": 1, "outer_planes_before_relaxing": "ZrO₂, ZrO₂ at 1.8 Å", "on_the_relaxed_bare_face": "each element's outermost atom lies at a depth of 0.0 Å for O and 0.3 Å for Zr", "hse06_gap_eV": 5.0, "r2scan_rvv10_gap_without_spin_orbit_coupling_eV": 3.89, "spin_orbit_coupling_included": true, "bare_ionisation_energy_eV": 6.54, "bare_electron_affinity_eV": 1.55}, "film": {"formula": "InPO4", "space_group": "Cmcm", "lattice_lengths_A": [5.329, 7.944, 6.783], "face": "(011)", "cells_in_the_ending": 1, "outer_planes_before_relaxing": "O₄, P at 0.6 Å, In₂ at 1.1 Å, P at 1.7 Å", "on_the_relaxed_bare_face": "each element's outermost atom lies at a depth of 0.0 Å for O, 0.6 Å for P and 1.0 Å for In", "note": "The lattice lengths are the unstrained crystal's, and the bare levels the strained film's.", "hse06_gap_eV": 4.53, "r2scan_rvv10_gap_without_spin_orbit_coupling_eV": 3.34, "spin_orbit_coupling_included": true, "bare_ionisation_energy_eV": 8.84, "bare_electron_affinity_eV": 4.31}, "fit": "1 cell of InPO₄(011) on 3 of ZrO₂(110), with [100] along [001], in 54.8 Å² and 183 atoms; the film is strained by +3.2% and −4.7% in the plane and +1.7% along its normal", "values": {"valence_offset_eV": -0.48, "conduction_offset_eV": -0.94, "work_of_separation_J_per_m2": 1.4, "shortest_distance_across_A": 2.01, "interface_dipole_eV": 1.82, "alignment": "staggered (type II), with the lower conduction edge in InPO₄ and the higher valence edge in ZrO₂"}, "standard_errors": {}, "definitions": {"valence_offset_eV": "The film's valence edge less the substrate's.", "conduction_offset_eV": "The film's conduction edge less the substrate's.", "work_of_separation_J_per_m2": "The energy to part the interface into two relaxed slabs, with the film still strained.", "shortest_distance_across_A": "The shortest distance between an atom of the substrate and one of the film.", "interface_dipole_eV": "How far joining raises the film's levels against the substrate's, from where a common vacuum level puts them."}, "search": ["the learned potential PET-MAD, with D3's dispersion, relaxed 32 placings, and has a work of separation of 1.40 J/m² for this one", "ZrO₂ ends, before relaxing and in one cell of its face, in ZrO₂, ZrO₂ at 1.8 Å", "InPO₄ ends, before relaxing and in one cell of its face, in O₄, P at 0.6 Å, In₂ at 1.1 Å, P at 1.7 Å"], "other_endings": [], "bonding": "shortest distance across 2.01 Å (In–O, the film's atom first); contacts within 1.17 times their covalent radii and 0.7 Å of both atoms' shortest: In–O 3.7 per nm² at 2.01–2.23 Å, O–Zr 7.3 per nm² at 2.09–2.71 Å", "structure": {"cell_A": [[0.0, 5.081, 0.0], [-10.778, 0.0, 0.0], [0.0, 0.0, 51.2]], "symbols": "Zr O O Zr O O Zr O O Zr O O Zr O O Zr O O Zr O O Zr O O Zr O O Zr O O Zr O O Zr O O Zr O O Zr O O Zr O O Zr O O Zr O O Zr O O Zr O O Zr O O Zr O O Zr O O Zr O O Zr O O Zr O O Zr O O Zr O O Zr O O Zr O O Zr O O Zr O O Zr O O Zr O O O O O O P In In P O O O O O O O O P In In P O O O O O O O O P In In P O O O O O O O O P In In P O O O O O O O O P In In P O O O O O O O O P In In P O O O O O O O O P In In P O O O O", "substrate_atoms": 99, "positions_from_the_learned_potential_A": [[-7.18, 5.08, 6.94], [-5.39, 1.23, 6.68], [-5.39, 3.86, 6.68], [-5.39, 2.54, 8.33], [-7.18, 3.8, 8.52], [-7.18, 1.27, 8.52], [-7.19, 0.0, 10.38], [-5.39, 1.27, 10.31], [-5.39, 3.82, 10.31], [-5.39, 2.54, 12.1], [-7.19, 3.81, 12.1], [-7.19, 1.27, 12.1], [-7.19, 0.0, 13.9], [-5.39, 1.27, 13.9], [-5.39, 3.81, 13.9], [-5.39, 2.54, 15.69], [-7.19, 3.81, 15.69], [-7.19, 1.27, 15.69], [-7.19, 0.0, 17.49], [-5.39, 1.27, 17.49], [-5.39, 3.81, 17.49], [-5.39, 2.54, 19.28], [-7.19, 3.81, 19.28], [-7.19, 1.27, 19.28], [-7.13, 5.07, 21.06], [-5.35, 0.95, 20.87], [-5.67, 3.5, 21.24], [-5.47, 2.77, 23.21], [-7.52, 3.92, 23.25], [-7.0, 1.34, 22.87], [-7.26, 0.25, 24.77], [-5.66, 1.67, 25.24], [-5.35, 4.3, 24.47], [-3.59, 5.08, 6.94], [-1.8, 1.23, 6.68], [-1.8, 3.86, 6.68], [-1.79, 2.54, 8.33], [-3.59, 3.8, 8.52], [-3.59, 1.27, 8.52], [-3.59, 0.0, 10.38], [-1.8, 1.27, 10.31], [-1.8, 3.82, 10.31], [-1.8, 2.54, 12.1], [-3.59, 3.81, 12.1], [-3.59, 1.27, 12.1], [-3.59, 0.0, 13.9], [-1.8, 1.27, 13.9], [-1.8, 3.81, 13.9], [-1.8, 2.54, 15.69], [-3.59, 3.81, 15.69], [-3.59, 1.27, 15.69], [-3.59, 0.0, 17.49], [-1.8, 1.27, 17.49], [-1.8, 3.81, 17.49], [-1.8, 2.54, 19.28], [-3.59, 3.81, 19.28], [-3.59, 1.27, 19.28], [-3.56, 0.02, 21.03], [-1.89, 1.2, 21.08], [-1.66, 3.74, 21.1], [-1.81, 2.58, 22.95], [-3.62, 3.89, 22.73], [-3.76, 1.44, 22.95], [-3.51, 0.12, 24.46], [-1.74, 1.42, 24.64], [-1.83, 4.05, 24.36], [-10.78, 5.08, 6.94], [-8.98, 1.23, 6.68], [-8.98, 3.86, 6.68], [-8.98, 2.54, 8.33], [-10.78, 3.8, 8.52], [-10.78, 1.27, 8.52], [-0.0, 0.0, 10.38], [-8.98, 1.27, 10.31], [-8.98, 3.82, 10.31], [-8.98, 2.54, 12.1], [0.0, 3.81, 12.1], [0.0, 1.27, 12.1], [0.0, 0.0, 13.9], [-8.98, 1.27, 13.9], [-8.98, 3.81, 13.9], [-8.98, 2.54, 15.69], [0.0, 3.81, 15.69], [0.0, 1.27, 15.69], [0.0, 0.0, 17.49], [-8.98, 1.27, 17.49], [-8.98, 3.81, 17.49], [-8.98, 2.54, 19.28], [0.0, 3.81, 19.28], [0.0, 1.27, 19.28], [-10.76, 5.03, 21.08], [-8.93, 1.2, 21.11], [-8.98, 3.75, 21.02], [-8.96, 2.44, 22.8], [-10.53, 3.88, 23.03], [-0.06, 1.33, 22.75], [-0.11, 0.14, 24.59], [-8.99, 1.43, 24.57], [-9.39, 4.38, 25.77], [-8.97, 0.45, 44.52], [-8.65, 3.06, 44.38], [-0.26, 4.06, 44.38], [-6.05, 0.04, 44.43], [-9.5, 4.23, 43.92], [-7.5, 1.52, 43.52], [-1.89, 4.43, 43.25], [-5.46, 4.47, 43.12], [-9.46, 4.32, 42.39], [-3.89, 4.47, 43.09], [-5.93, 2.98, 42.75], [-6.0, 0.34, 41.97], [-1.21, 3.2, 41.7], [-1.11, 0.71, 41.85], [-3.31, 1.88, 41.71], [-8.6, 1.85, 41.71], [-1.89, 1.9, 41.19], [-10.5, 4.49, 40.67], [-5.19, 1.91, 40.79], [-8.4, 1.91, 40.23], [-1.62, 1.85, 39.71], [-6.97, 1.94, 39.75], [-9.13, 0.69, 39.56], [-9.16, 3.14, 39.64], [-4.27, 0.61, 39.22], [-4.27, 3.18, 39.25], [-6.42, 4.49, 39.05], [-1.06, 4.43, 39.06], [-4.98, 4.43, 38.61], [-2.9, 1.88, 38.09], [-8.28, 4.43, 38.09], [-0.81, 4.42, 37.57], [-4.73, 4.41, 37.13], [-10.15, 4.4, 37.11], [-1.52, 3.17, 36.96], [-1.55, 0.58, 36.96], [-7.39, 3.14, 36.59], [-7.35, 0.66, 36.61], [-9.53, 1.88, 36.45], [-4.17, 1.89, 36.43], [-8.09, 1.89, 35.99], [-6.01, 4.42, 35.47], [-0.62, 1.88, 35.47], [-3.93, 1.88, 34.95], [-7.85, 1.87, 34.5], [-2.49, 1.86, 34.49], [-4.64, 0.63, 34.34], [-4.66, 3.12, 34.34], [-10.51, 0.6, 33.97], [-10.47, 3.2, 33.98], [-1.87, 4.42, 33.83], [-7.29, 4.43, 33.81], [-0.43, 4.43, 33.37], [-9.13, 1.88, 32.85], [-3.74, 4.43, 32.85], [-7.05, 4.42, 32.32], [-0.17, 4.42, 31.88], [-5.61, 4.41, 31.86], [-7.78, 3.18, 31.71], [-7.77, 0.58, 31.7], [-2.89, 3.08, 31.32], [-2.89, 0.62, 31.29], [-5.05, 1.86, 31.22], [-10.39, 1.9, 31.2], [-3.64, 1.86, 30.67], [-1.47, 4.35, 30.29], [-6.86, 1.9, 30.2], [-10.16, 1.81, 29.71], [-3.53, 1.87, 29.18], [-8.73, 1.91, 29.21], [-0.02, 0.5, 29.19], [-0.19, 2.97, 29.05], [-6.02, 0.64, 28.61], [-6.0, 3.2, 28.58], [-8.15, 4.43, 28.75], [-2.72, 4.41, 28.69], [-6.77, 4.46, 28.12], [-4.73, 1.94, 27.31], [-9.95, 4.25, 27.7], [-2.56, 4.35, 27.21], [-6.79, 4.49, 26.61], [-1.1, 4.64, 26.76], [-3.12, 3.07, 26.59], [-3.49, 0.37, 26.58]], "relaxed_positions_A": [[-7.18, 5.08, 6.94], [-5.39, 1.23, 6.68], [-5.39, 3.86, 6.68], [-5.39, 2.54, 8.33], [-7.18, 3.8, 8.52], [-7.18, 1.27, 8.52], [-7.19, 0.0, 10.38], [-5.39, 1.27, 10.31], [-5.39, 3.82, 10.31], [-5.39, 2.54, 12.1], [-7.19, 3.81, 12.1], [-7.19, 1.27, 12.1], [-7.19, 0.0, 13.9], [-5.39, 1.27, 13.9], [-5.39, 3.81, 13.9], [-5.39, 2.54, 15.69], [-7.19, 3.81, 15.69], [-7.19, 1.27, 15.69], [-7.19, 0.0, 17.49], [-5.39, 1.27, 17.49], [-5.39, 3.81, 17.49], [-5.39, 2.54, 19.28], [-7.19, 3.81, 19.28], [-7.19, 1.27, 19.28], [-7.15, 5.07, 21.06], [-5.36, 0.99, 20.88], [-5.62, 3.55, 21.24], [-5.51, 2.8, 23.25], [-7.46, 3.92, 23.24], [-7.01, 1.36, 22.86], [-7.26, 0.28, 24.78], [-5.82, 1.77, 25.28], [-5.33, 4.38, 24.48], [-3.59, 5.08, 6.94], [-1.8, 1.23, 6.68], [-1.8, 3.86, 6.68], [-1.79, 2.54, 8.33], [-3.59, 3.8, 8.52], [-3.59, 1.27, 8.52], [-3.59, 0.0, 10.38], [-1.8, 1.27, 10.31], [-1.8, 3.82, 10.31], [-1.8, 2.54, 12.1], [-3.59, 3.81, 12.1], [-3.59, 1.27, 12.1], [-3.59, 0.0, 13.9], [-1.8, 1.27, 13.9], [-1.8, 3.81, 13.9], [-1.8, 2.54, 15.69], [-3.59, 3.81, 15.69], [-3.59, 1.27, 15.69], [-3.59, 0.0, 17.49], [-1.8, 1.27, 17.49], [-1.8, 3.81, 17.49], [-1.8, 2.54, 19.28], [-3.59, 3.81, 19.28], [-3.59, 1.27, 19.28], [-3.64, -0.02, 21.04], [-1.92, 1.11, 21.11], [-1.63, 3.66, 21.14], [-1.94, 2.47, 22.9], [-3.64, 3.81, 22.76], [-3.8, 1.35, 23.0], [-3.4, -0.0, 24.48], [-1.77, 1.37, 24.65], [-1.7, 3.99, 24.25], [-10.78, 5.08, 6.94], [-8.98, 1.23, 6.68], [-8.98, 3.86, 6.68], [-8.98, 2.54, 8.33], [-10.78, 3.8, 8.52], [-10.78, 1.27, 8.52], [-0.0, 0.0, 10.38], [-8.98, 1.27, 10.31], [-8.98, 3.82, 10.31], [-8.98, 2.54, 12.1], [0.0, 3.81, 12.1], [0.0, 1.27, 12.1], [0.0, 0.0, 13.9], [-8.98, 1.27, 13.9], [-8.98, 3.81, 13.9], [-8.98, 2.54, 15.69], [0.0, 3.81, 15.69], [0.0, 1.27, 15.69], [0.0, 0.0, 17.49], [-8.98, 1.27, 17.49], [-8.98, 3.81, 17.49], [-8.98, 2.54, 19.28], [0.0, 3.81, 19.28], [0.0, 1.27, 19.28], [-10.76, 5.03, 21.1], [-8.94, 1.18, 21.11], [-8.94, 3.72, 21.0], [-8.95, 2.47, 22.78], [-10.3, 4.09, 23.0], [-0.07, 1.47, 22.75], [-0.06, 0.19, 24.56], [-8.99, 1.46, 24.57], [-9.42, 4.4, 25.79], [-9.01, 0.48, 44.49], [-8.69, 3.09, 44.36], [-0.3, 4.08, 44.35], [-6.08, 0.07, 44.41], [-9.54, 4.26, 43.9], [-7.54, 1.54, 43.5], [-1.93, 4.45, 43.22], [-5.5, 4.5, 43.1], [-9.5, 4.34, 42.37], [-3.93, 4.5, 43.06], [-5.96, 3.01, 42.72], [-6.04, 0.37, 41.94], [-1.24, 3.23, 41.68], [-1.15, 0.74, 41.82], [-3.35, 1.91, 41.69], [-8.63, 1.87, 41.69], [-1.92, 1.93, 41.17], [-10.54, 4.52, 40.64], [-5.23, 1.94, 40.77], [-8.44, 1.94, 40.2], [-1.66, 1.88, 39.69], [-7.01, 1.97, 39.73], [-9.17, 0.72, 39.53], [-9.19, 3.17, 39.61], [-4.31, 0.63, 39.19], [-4.31, 3.21, 39.22], [-6.45, 4.52, 39.03], [-1.09, 4.45, 39.03], [-5.01, 4.46, 38.59], [-2.93, 1.91, 38.07], [-8.32, 4.45, 38.07], [-0.85, 4.45, 37.54], [-4.77, 4.44, 37.1], [-10.19, 4.43, 37.09], [-1.56, 3.2, 36.94], [-1.58, 0.6, 36.94], [-7.43, 3.17, 36.57], [-7.39, 0.68, 36.58], [-9.57, 1.91, 36.43], [-4.21, 1.91, 36.41], [-8.13, 1.92, 35.97], [-6.05, 4.45, 35.44], [-0.66, 1.91, 35.45], [-3.97, 1.91, 34.92], [-7.89, 1.9, 34.48], [-2.53, 1.89, 34.46], [-4.68, 0.66, 34.31], [-4.7, 3.15, 34.31], [-10.55, 0.63, 33.95], [-10.51, 3.22, 33.96], [-1.9, 4.45, 33.8], [-7.33, 4.45, 33.78], [-0.47, 4.46, 33.34], [-9.17, 1.91, 32.82], [-3.78, 4.45, 32.82], [-7.08, 4.45, 32.3], [-0.22, 4.45, 31.85], [-5.65, 4.43, 31.84], [-7.82, 3.21, 31.69], [-7.8, 0.61, 31.68], [-2.94, 3.1, 31.3], [-2.94, 0.65, 31.26], [-5.1, 1.88, 31.19], [-10.44, 1.92, 31.19], [-3.69, 1.88, 30.64], [-1.54, 4.38, 30.27], [-6.9, 1.94, 30.18], [-10.22, 1.83, 29.71], [-3.57, 1.9, 29.14], [-8.8, 1.95, 29.19], [-0.08, 0.52, 29.18], [-0.26, 2.99, 29.05], [-6.08, 0.7, 28.58], [-6.03, 3.26, 28.62], [-8.2, 4.48, 28.75], [-2.82, 4.42, 28.69], [-6.82, 4.51, 28.12], [-4.82, 2.03, 27.26], [-10.0, 4.27, 27.7], [-2.63, 4.45, 27.21], [-6.81, 4.48, 26.61], [-1.17, 4.67, 26.78], [-3.26, 3.25, 26.48], [-3.49, 0.53, 26.59]], "largest_force_eV_per_A": 0.063}, "notes_on_the_results": {"warnings": ["The joined cell has rearranged, moving an atom of O in ZrO₂ by 1.3 Å, and another search could end elsewhere.", "Alone, the slab of InPO₄ has rearranged, moving an atom of O by 1.4 Å. Its bare levels are that slab's, and the work is measured against it."]}, "run_times": ["structure search with the learned potential PET-MAD and D3 (183 atoms): 1,003 s on 16 vCPUs (AMD EPYC).", "r²SCAN+rVV10 potentials and edges of a bulk crystal in our DFT code, 2 runs (3 to 12 atoms): 3 to 8 s each on 16 vCPUs (AMD EPYC).", "HSE06 band edges of a bulk crystal in our DFT code, 2 runs (3 to 12 atoms): 7 to 18 s each on 16 vCPUs (AMD EPYC, Intel Xeon).", "r²SCAN+rVV10 relaxation of a slab in our DFT code, 3 runs (84 to 183 atoms): 120 to 829 s each on 16 vCPUs (Intel Xeon).", "r²SCAN+rVV10 single point of a slab in our DFT code, 3 runs (84 to 183 atoms): 26 to 122 s each on 16 vCPUs (AMD EPYC, Intel Xeon)."]}